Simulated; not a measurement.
{"formula": "FrOsCl6", "space_group": "C2/c", "property": "effective masses", "method": {"name": "r²SCAN+rVV10 without spin–orbit coupling or phonons, as the bare bands' conductivity masses, averaged over each edge's carriers at 300 K", "program": "The DFT code and BoltzTraP2 26.3.1"}, "notes": ["A carrier's mass is the harmonic mean over directions.", "The distance to the next band is the least at one k-point, among the states within 0.1 eV of the edge.", "The masses are averaged over magnetic domains.", "Spin–orbit coupling on its heavy atoms can change the masses markedly.", "The moments are held in their order, which a real crystal may have lost at 300 K. Another order, even of nearly the same energy, can halve or double a heavy mass.", "The remaining notes are on the crystal's structure and ground state.", "Nearly all the compounds of Fr from which the hull is built are copies of like elements' compounds, so a missing competing phase is likelier than usual.", "Without a U, the gap in r²SCAN+rVV10 of a compound with moments on an open d shell can be several times too narrow.", "With spin–orbit coupling a gap in r²SCAN+rVV10 is usually too narrow, so it needn't be nearer the real one than the gap without.", "The magnetic orders were compared without spin–orbit coupling, which is strong on Os, and can change which is lowest.", "r²SCAN+rVV10 can choose the wrong magnetic order, or give one to a crystal that really has none."], "caution": "Some of these results are doubtful; see the notes after them.", "values": {"electron_mass_mₑ": 5.2, "electron_masses_by_direction_mₑ": {"along a": 2.4, "along b": 7.8, "normal to the ab plane": 48}, "electron_density_of_states_mass_mₑ": 6.9, "effective_density_of_conduction_states_at_300_K_per_cm3": 4.5e+20, "distance_to_the_next_conduction_band_of_its_spin_eV": 0.0, "hole_mass_mₑ": 6.0, "hole_masses_by_direction_mₑ": {"along a": 3.5, "along b": 5.3, "normal to the ab plane": 39}, "hole_density_of_states_mass_mₑ": 5.2, "effective_density_of_valence_states_at_300_K_per_cm3": 2.9e+20, "distance_to_the_next_valence_band_of_its_spin_eV": 0.01}, "structure": {"cell": {"a": 12.076, "b": 6.277, "c": 12.177, "beta": 102.34}, "sites": [["Fr", "4e", 0, 0.1202, 0.25], ["Os", "4c", 0.25, 0.25, 0], ["Cl", "8f", 0.079, 0.378, 0.8987], ["Cl", "8f", 0.1597, 0.0531, 0.5424], ["Cl", "8f", 0.2166, 0.416, 0.1592]], "relaxed_in": "r²SCAN+rVV10", "starting_structure": "a guess, made by putting other elements into another crystal's structure, with its cell estimated from like compounds, by learned potentials and a fit to DFT's volumes"}, "ground_state": {"method": "r²SCAN+rVV10", "program": "dft", "energy_above_hull_meV_per_atom": 0, "magnetic_order": "antiferromagnetic"}, "notes_on_the_results": {"notes": ["The gap of these bands, 1.23 eV, is well under HSE06's, 2.25, so their edges may be other states than the real ones, or have other shapes.", "The magnetic cell is twice as large as the crystal's primitive cell. That folds the bands, so the next band can be the same one, brought from another wavevector.", "The remaining notes are on the crystal's structure and ground state.", "The ground state's band edges weren't searched for again with spin–orbit coupling, so its gap with that may be too wide."], "on_the_method": {"known_error": "We have no test on magnets or on bands as narrow as its electrons' and holes', whose masses depend strongly on the functional, and whose real carriers often hop as small polarons."}}, "run_times": {"this_property": ["r²SCAN+rVV10 single point with band energies, 7 runs (32 atoms, 50 k-points, spin-polarised): from 5.2 min (bands at 37 k-points) to 19 min (bands at 160 k-points) on 16 vCPUs (Intel Xeon), summing to 88 min.", "BoltzTraP2, band interpolation and Boltzmann transport (32 atoms, 28 bands, 315 irreducible k-points): 9 s on 4 vCPUs (AMD EPYC).", "Together these used 23 vCPU-hours."]}}